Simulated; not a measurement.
{"material": "F-43m InP(110) on P-43m Cu₃TaTe₄(110)", "family": "junctions of semiconductors and insulators", "design": {"substrate": "Cu3TaTe4", "film": "InP", "fit": 1}, "method": "One abrupt interface between two stoichiometric slabs in vacuum, at 0 K, with the film strained to the substrate. Indices are on the axes of each space group's standard setting. Each crystal was relaxed beforehand in r²SCAN+rVV10 in VASP. The learned potential PET-MAD ranked its faces and endings, and with D3 chose the arrangement, and but for magnetic metals and some other magnets set the film's thinning and inner displacements and each slab's far face, which DFT holds as they are. r²SCAN+rVV10 in our DFT code (PAW, 480 eV, dipole correction) relaxed up to 6 Å on each side of the interface, and the same atoms of each slab alone, for up to three pairs of endings. The values are those of the pair with the highest work of separation less the cost of its two cuts, which is the potential's less what the bare slabs gain in DFT. Band edges are those of the unstrained bulk crystals in HSE06, plus any spin–orbit shift from r²SCAN in VASP, lined up by the atoms' potentials in each slab's middle, and followed to the interface along any field there.", "check_against_measurements": {"summary": "The valence offsets were compared with published measurements on 103 pairs, whatever face was measured, and the conduction offsets on 40, many of them derived from measured gaps. They were 0.91 and 0.93 eV off (root mean square). Half of the valence offsets were within 0.38 eV, but 19 missed by over 1 eV, and the worst by 3.9 eV. Sorted afterwards, those with a face that is said to be made neutral by a partly filled plane, or with a warning of a field, did no better than predicting no change, and those with a gap of over 6 eV were about 1.2 eV off. The work and the dipole are unchecked. About a fifth of the library was added after this comparison: most of its magnets, ordered alloys and semimetals, every crystal of over 24 atoms, and those with Pr, Nd or a noble gas.", "properties": {"valence offset": {"bar": "missed, with a mean error in a change of 0.92 eV, against a bar of 0.35 and 1.76 for predicting no change", "least_change_taken_as_resolved": "0.95 eV"}, "conduction offset": {"bar": "missed, with a mean error in a change of 0.70 eV, against a bar of 0.35 and 1.42 for predicting no change", "least_change_taken_as_resolved": "0.95 eV"}}}, "known_limit": "Our DFT code often warns that a k-mesh, which is shifted off Γ, lacks the crystal's symmetry. For 107 bulk crystals with that warning, the HSE06 gaps were within 0.1 eV of VASP's. Its effect on the slabs is untested.", "warnings": ["Nothing tests how far the two crystals would react in time, or whether this interface could be grown. Other faces, endings or oxygen contents can give very different values."], "caution": "Some of these results are doubtful; see the notes after them.", "substrate": {"formula": "Cu3TaTe4", "space_group": "P-43m", "lattice_lengths_A": [5.907, 5.907, 5.907], "face": "(110)", "cells_in_the_ending": 1, "outer_planes_before_relaxing": "CuTe, CuTaTe₂ at 2.2 Å (the cut goes through a plane of Cu₂Te₂, and leaves it partly filled, with CuTe)", "on_the_relaxed_bare_face": "each element's outermost atom lies at a depth of 0.0 Å for Te, 0.5 Å for Cu and 2.2 Å for Ta", "hse06_gap_eV": 1.63, "r2scan_rvv10_gap_without_spin_orbit_coupling_eV": 1.26, "spin_orbit_coupling_included": true, "bare_ionisation_energy_eV": 4.85, "bare_electron_affinity_eV": 3.22}, "film": {"formula": "InP", "space_group": "F-43m", "lattice_lengths_A": [5.886, 5.886, 5.886], "face": "(110)", "cells_in_the_ending": 1, "outer_planes_before_relaxing": "InP, InP at 2.1 Å", "on_the_relaxed_bare_face": "each element's outermost atom lies at a depth of 0.0 Å for P and 0.7 Å for In", "note": "The lattice lengths are the unstrained crystal's, and the bare levels the strained film's.", "hse06_gap_eV": 1.38, "r2scan_rvv10_gap_without_spin_orbit_coupling_eV": 1.06, "spin_orbit_coupling_included": true, "bare_ionisation_energy_eV": 5.62, "bare_electron_affinity_eV": 4.24}, "fit": "2 cells of InP(110) on 1 of Cu₃TaTe₄(110), with [001] along [001], in 49.4 Å² and 92 atoms; the film is strained by +0.4% and +0.4% in the plane and −0.2% along its normal", "values": {"valence_offset_eV": -0.64, "conduction_offset_eV": -0.89, "work_of_separation_J_per_m2": 0.77, "shortest_distance_across_A": 2.21, "interface_dipole_eV": 0.14, "alignment": "staggered (type II), with the lower conduction edge in InP and the higher valence edge in Cu₃TaTe₄"}, "standard_errors": {}, "definitions": {"valence_offset_eV": "The film's valence edge less the substrate's.", "conduction_offset_eV": "The film's conduction edge less the substrate's.", "work_of_separation_J_per_m2": "The energy to part the interface into two relaxed slabs, with the film still strained.", "shortest_distance_across_A": "The shortest distance between an atom of the substrate and one of the film.", "interface_dipole_eV": "How far joining raises the film's levels against the substrate's, from where a common vacuum level puts them."}, "search": ["the learned potential PET-MAD, with D3's dispersion, relaxed 32 placings, and has a work of separation of 0.77 J/m² for this one", "Cu₃TaTe₄ ends, before relaxing and in one cell of its face, in CuTe, CuTaTe₂ at 2.2 Å (the cut goes through a plane of Cu₂Te₂, and leaves it partly filled, with CuTe)", "InP ends, before relaxing and in one cell of its face, in InP, InP at 2.1 Å"], "other_endings": [], "bonding": "shortest distance across 2.21 Å (P–Cu, the film's atom first); contacts within 1.17 times their covalent radii and 0.7 Å of both atoms' shortest: P–Cu 2.0 per nm² at 2.21 Å, In–Te 2.0 per nm² at 2.99 Å", "structure": {"cell_A": [[5.907, 0.0, 0.0], [0.0, 8.354, 0.0], [0.0, 0.0, 61.44]], "symbols": "Te Cu Cu Ta Te Te Te Cu Cu Te Cu Ta Te Te Te Cu Cu Te Cu Ta Te Te Te Cu Cu Te Cu Ta Te Te Te Cu Cu Te Cu Ta Te Te Te Cu Cu Te Cu Ta Te Te Cu Te In P In P In P In P In P In P In P In P In P In P In P In P In P In P In P In P In P In P In P In P In P In P", "substrate_atoms": 48, "positions_from_the_learned_potential_A": [[4.51, 0.06, 6.61], [3.14, 2.04, 7.14], [0.01, 8.35, 8.8], [2.96, 8.34, 8.8], [1.38, 2.21, 8.88], [1.46, 6.2, 8.74], [4.48, 4.18, 10.82], [2.92, 6.25, 10.88], [2.98, 2.08, 10.92], [4.49, 8.33, 10.97], [0.0, 4.18, 12.98], [2.95, 4.18, 12.98], [1.42, 6.34, 12.98], [1.42, 2.01, 12.98], [4.48, 0.0, 15.0], [2.95, 2.09, 15.07], [2.95, 6.27, 15.07], [4.48, 4.18, 15.15], [0.0, 0.0, 17.16], [2.95, 0.0, 17.16], [1.42, 2.16, 17.16], [1.42, 6.19, 17.16], [4.48, 4.18, 19.17], [2.95, 6.27, 19.25], [2.95, 2.09, 19.25], [4.48, 0.0, 19.32], [0.0, 4.18, 21.34], [2.95, 4.18, 21.34], [1.42, 6.34, 21.34], [1.42, 2.01, 21.34], [4.48, 0.0, 23.35], [2.95, 2.09, 23.43], [2.95, 6.27, 23.43], [4.48, 4.18, 23.5], [0.0, 0.0, 25.51], [2.95, 0.0, 25.51], [1.42, 2.16, 25.51], [1.42, 6.19, 25.51], [4.52, 4.19, 27.48], [2.96, 6.26, 27.6], [2.97, 2.1, 27.58], [4.48, 0.0, 27.68], [0.05, 4.14, 29.65], [3.0, 4.16, 29.65], [1.45, 6.33, 29.73], [1.51, 2.01, 29.7], [2.66, 5.72, 31.89], [4.5, 3.95, 31.82], [0.65, 4.13, 54.19], [1.88, 6.21, 54.83], [3.19, 6.21, 52.63], [4.66, 4.12, 52.54], [0.25, 4.12, 50.44], [1.73, 6.21, 50.5], [3.18, 6.21, 48.4], [4.65, 4.12, 48.4], [0.23, 4.12, 46.32], [1.7, 6.21, 46.32], [3.18, 6.21, 44.24], [4.65, 4.12, 44.24], [0.23, 4.12, 42.17], [1.7, 6.21, 42.17], [3.18, 6.21, 40.09], [4.65, 4.12, 40.09], [0.24, 4.12, 38.04], [1.72, 6.21, 38.0], [3.22, 6.19, 35.91], [4.67, 4.11, 35.96], [0.48, 4.1, 34.1], [1.76, 6.28, 33.82], [0.65, 8.3, 54.19], [1.88, 2.04, 54.83], [3.19, 2.03, 52.63], [4.66, 8.3, 52.54], [0.25, 8.3, 50.44], [1.73, 2.03, 50.5], [3.18, 2.03, 48.4], [4.65, 8.3, 48.4], [0.23, 8.29, 46.32], [1.7, 2.03, 46.32], [3.18, 2.03, 44.24], [4.65, 8.3, 44.24], [0.23, 8.29, 42.17], [1.7, 2.03, 42.17], [3.18, 2.03, 40.09], [4.65, 8.3, 40.09], [0.25, 8.31, 38.05], [1.72, 2.04, 38.0], [3.14, 2.07, 35.86], [4.62, 8.32, 35.98], [0.55, 0.07, 34.29], [1.89, 2.05, 33.62]], "relaxed_positions_A": [[4.51, 0.06, 6.61], [3.14, 2.04, 7.14], [0.01, 8.35, 8.8], [2.96, 8.34, 8.8], [1.38, 2.21, 8.88], [1.46, 6.2, 8.74], [4.48, 4.18, 10.82], [2.92, 6.25, 10.88], [2.98, 2.08, 10.92], [4.49, 8.33, 10.97], [0.0, 4.18, 12.98], [2.95, 4.18, 12.98], [1.42, 6.34, 12.98], [1.42, 2.01, 12.98], [4.48, 0.0, 15.0], [2.95, 2.09, 15.07], [2.95, 6.27, 15.07], [4.48, 4.18, 15.15], [0.0, 0.0, 17.16], [2.95, 0.0, 17.16], [1.42, 2.16, 17.16], [1.42, 6.19, 17.16], [4.48, 4.18, 19.17], [2.95, 6.27, 19.25], [2.95, 2.09, 19.25], [4.48, 0.0, 19.32], [0.0, 4.18, 21.34], [2.95, 4.18, 21.34], [1.42, 6.34, 21.34], [1.42, 2.01, 21.34], [4.48, 0.0, 23.35], [2.95, 2.09, 23.43], [2.95, 6.27, 23.43], [4.48, 4.18, 23.5], [0.0, 0.0, 25.51], [2.95, 0.0, 25.51], [1.42, 2.16, 25.51], [1.42, 6.19, 25.51], [4.51, 4.18, 27.47], [2.97, 6.26, 27.6], [2.96, 2.1, 27.58], [4.49, 0.0, 27.68], [0.04, 4.16, 29.64], [3.0, 4.16, 29.64], [1.46, 6.34, 29.72], [1.49, 2.03, 29.7], [2.68, 5.75, 31.87], [4.49, 3.98, 31.81], [0.63, 4.14, 54.21], [1.86, 6.22, 54.86], [3.18, 6.22, 52.65], [4.64, 4.13, 52.56], [0.23, 4.13, 50.46], [1.72, 6.22, 50.52], [3.17, 6.22, 48.42], [4.64, 4.13, 48.42], [0.21, 4.13, 46.34], [1.68, 6.22, 46.34], [3.17, 6.22, 44.27], [4.64, 4.13, 44.27], [0.21, 4.13, 42.19], [1.68, 6.22, 42.19], [3.17, 6.22, 40.11], [4.64, 4.13, 40.11], [0.23, 4.13, 38.05], [1.7, 6.22, 38.01], [3.2, 6.2, 35.91], [4.65, 4.11, 35.97], [0.48, 4.08, 34.12], [1.75, 6.26, 33.8], [0.63, 8.31, 54.21], [1.86, 2.05, 54.86], [3.18, 2.04, 52.65], [4.64, 8.31, 52.56], [0.23, 8.31, 50.46], [1.72, 2.04, 50.52], [3.17, 2.04, 48.42], [4.64, 8.31, 48.42], [0.21, 8.31, 46.34], [1.68, 2.04, 46.34], [3.17, 2.04, 44.27], [4.64, 8.31, 44.27], [0.21, 8.31, 42.19], [1.68, 2.04, 42.19], [3.17, 2.04, 40.11], [4.64, 8.31, 40.11], [0.23, 8.31, 38.06], [1.71, 2.04, 38.02], [3.12, 2.06, 35.87], [4.61, 8.32, 35.99], [0.54, 0.06, 34.29], [1.89, 2.04, 33.63]], "largest_force_eV_per_A": 0.022}, "notes_on_the_results": {"warnings": ["Cu₃TaTe₄'s bare levels, and so the dipole, are those of its partly filled plane, and may be far from a real surface's. So may the line-up, where the crystals hardly bond."]}, "run_times": ["structure search with the learned potential PET-MAD and D3 (92 atoms): 204 s on 16 vCPUs (AMD EPYC).", "r²SCAN+rVV10 potentials and edges of a bulk crystal in our DFT code, 2 runs (2 to 8 atoms): 8 to 13 s each on 16 vCPUs (AMD EPYC, Intel Xeon).", "HSE06 band edges of a bulk crystal in our DFT code, 2 runs (2 to 8 atoms): 18 to 19 s each on 16 vCPUs (AMD EPYC, Intel Xeon).", "r²SCAN+rVV10 relaxation of a slab in our DFT code, 3 runs (44 to 92 atoms): 29 to 150 s each on 16 vCPUs (AMD EPYC).", "r²SCAN+rVV10 single point of a slab in our DFT code, 3 runs (44 to 92 atoms): 26 to 201 s each on 16 vCPUs (AMD EPYC, Intel Xeon)."]}